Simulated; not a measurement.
{"material": "I4mm Pb₂ZrTiO₆(110) [perovskite (100)] on Fd-3m ZnGa₂O₄(100)", "family": "junctions of semiconductors and insulators", "design": {"substrate": "ZnGa2O4", "film": "Pb2ZrTiO6", "fit": 1}, "method": "One abrupt interface between two stoichiometric slabs in vacuum, at 0 K, with the film strained to the substrate. Indices are on the axes of each space group's standard setting. Each crystal was relaxed beforehand in r²SCAN+rVV10 in VASP. The learned potential PET-MAD ranked its faces and endings, and with D3 chose the arrangement, and but for magnetic metals and some other magnets set the film's thinning and inner displacements and each slab's far face, which DFT holds as they are. r²SCAN+rVV10 in our DFT code (PAW, 480 eV, dipole correction) relaxed up to 6 Å on each side of the interface, and the same atoms of each slab alone, for up to three pairs of endings. The values are those of the pair with the highest work of separation less the cost of its two cuts, which is the potential's less what the bare slabs gain in DFT. Band edges are those of the unstrained bulk crystals in HSE06, plus any spin–orbit shift, lined up by the atoms' potentials in each slab's middle, and followed to the interface along any field there. The spin–orbit shifts of Pb₂ZrTiO₆ are HSE06's own, on that build. They're how far the whole zone's edges move, against the mean potential, when the coupling is turned on. The spin–orbit shifts of ZnGa₂O₄ are from r²SCAN in VASP. For ZnGa₂O₄, VASP's first run ended with a residual of over 0.02 in its density, so the shifts are a second's, which left the kinetic energy's density unmixed.", "check_against_measurements": {"summary": "The valence offsets were compared with published measurements on 103 pairs, whatever face was measured, and the conduction offsets on 40, many of them derived from measured gaps. They were 0.91 and 0.93 eV off (root mean square). Half of the valence offsets were within 0.38 eV, but 19 missed by over 1 eV, and the worst by 3.9 eV. Sorted afterwards, those with a face that is said to be made neutral by a partly filled plane, or with a warning of a field, did no better than predicting no change, and those with a gap of over 6 eV were about 1.2 eV off. The work and the dipole are unchecked. About a fifth of the library was added after this comparison: most of its magnets, ordered alloys and semimetals, every crystal of over 24 atoms, and those with Pr, Nd or a noble gas.", "properties": {"valence offset": {"bar": "missed, with a mean error in a change of 0.92 eV, against a bar of 0.35 and 1.76 for predicting no change", "least_change_taken_as_resolved": "0.95 eV"}, "conduction offset": {"bar": "missed, with a mean error in a change of 0.70 eV, against a bar of 0.35 and 1.42 for predicting no change", "least_change_taken_as_resolved": "0.95 eV"}}}, "known_limit": "Our DFT code often warns that a k-mesh, which is shifted off Γ, lacks the crystal's symmetry. For 107 bulk crystals with that warning, the HSE06 gaps were within 0.1 eV of VASP's. Its effect on the slabs is untested.", "warnings": ["Pb₂ZrTiO₆ is a small ordered cell, which stands for a crystal whose mixed atoms are usually disordered. Its gap and band edges may differ from a random one's by a few tenths of an eV.", "Nothing tests how far the two crystals would react in time, or whether this interface could be grown. Other faces, endings or oxygen contents can give very different values."], "caution": "Some of these results are doubtful; see the notes after them.", "substrate": {"formula": "ZnGa2O4", "space_group": "Fd-3m", "lattice_lengths_A": [8.322, 8.322, 8.322], "face": "(100)", "cells_in_the_ending": 1, "outer_planes_before_relaxing": "GaO₂, Zn at 1.1 Å, Ga₂O₄ at 2.2 Å (the cut goes through a plane of Ga₂O₄, and leaves it partly filled, with GaO₂)", "on_the_relaxed_bare_face": "each element's outermost atom lies at a depth of 0.0 Å for O, 0.4 Å for Ga and 1.0 Å for Zn", "hse06_gap_eV": 4.41, "r2scan_rvv10_gap_without_spin_orbit_coupling_eV": 3.2, "spin_orbit_coupling_included": true, "bare_ionisation_energy_eV": 9.73, "bare_electron_affinity_eV": 5.31}, "film": {"formula": "Pb2ZrTiO6", "space_group": "I4mm", "lattice_lengths_A": [5.683, 5.683, 8.287], "face": "(110)", "cells_in_the_ending": 1, "outer_planes_before_relaxing": "ZrTiO₄, Pb₂O₂ at 2.0 Å", "on_the_relaxed_bare_face": "each element's outermost atom lies at a depth of 0.0 Å for O, 0.1 Å for Zr, 0.2 Å for Ti and 1.6 Å for Pb", "note": "The lattice lengths are the unstrained crystal's, and the bare levels the strained film's.", "hse06_gap_eV": 3.11, "r2scan_rvv10_gap_without_spin_orbit_coupling_eV": 2.58, "spin_orbit_coupling_included": true, "bare_ionisation_energy_eV": 5.81, "bare_electron_affinity_eV": 2.7}, "fit": "1 cell of Pb₂ZrTiO₆(110) on 1 of ZnGa₂O₄(100), with [1-1-1] along [011], in 34.6 Å² and 113 atoms; the film is strained by +3.5% and +0.4% in the plane and −1.1% along its normal", "values": {"valence_offset_eV": null, "conduction_offset_eV": null, "work_of_separation_J_per_m2": null, "shortest_distance_across_A": null, "interface_dipole_eV": null, "alignment": null}, "standard_errors": {}, "definitions": {"valence_offset_eV": "The film's valence edge less the substrate's.", "conduction_offset_eV": "The film's conduction edge less the substrate's.", "work_of_separation_J_per_m2": "The energy to part the interface into two relaxed slabs, with the film still strained.", "shortest_distance_across_A": "The shortest distance between an atom of the substrate and one of the film.", "interface_dipole_eV": "How far joining raises the film's levels against the substrate's, from where a common vacuum level puts them."}, "search": ["ZnGa₂O₄ ends, before relaxing and in one cell of its face, in GaO₂, Zn at 1.1 Å, Ga₂O₄ at 2.2 Å (the cut goes through a plane of Ga₂O₄, and leaves it partly filled, with GaO₂)", "Pb₂ZrTiO₆ ends, before relaxing and in one cell of its face, in ZrTiO₄, Pb₂O₂ at 2.0 Å", "Pb₂ZrTiO₆'s indices are on its ordered cell's axes, and its (110) is the (100) face of its parent perovskite"], "other_endings": null, "bonding": null, "structure": {"cell_A": [[5.885, 0.0, 0.0], [0.0, 5.885, 0.0], [0.0, 0.0, 51.84]], "symbols": "O O Ga Zn O O Ga Ga O O Zn O O Ga Ga O O Zn O O Ga Ga O O Zn O O Ga Ga O O Zn O O Ga Ga O O Zn O O Ga Ga O O Zn O O Ga Ga O O Zn O O Ga Ga O O Zn Ga O O O Pb Pb O Zr Ti O O O O O Pb Pb O Zr Ti O O O O O Pb Pb O Zr Ti O O O O O Pb Pb O Zr Ti O O O O O Pb Pb O Zr Ti O O O O", "substrate_atoms": 63, "positions_from_the_learned_potential_A": [[4.22, 3.88, 6.71], [1.43, 2.68, 6.69], [5.84, 3.44, 7.06], [2.92, 3.0, 7.75], [5.83, 1.24, 8.85], [0.06, 4.54, 8.8], [4.43, 5.83, 9.0], [1.42, 0.06, 9.05], [2.9, 4.62, 9.06], [2.95, 1.31, 8.97], [0.01, 2.87, 9.98], [1.61, 0.03, 10.99], [4.27, 5.87, 10.96], [2.96, 1.48, 11.01], [2.93, 4.42, 11.03], [4.28, 2.95, 11.1], [1.61, 2.94, 11.11], [5.87, 0.0, 12.09], [2.94, 4.28, 13.01], [2.94, 1.61, 13.01], [1.47, 2.94, 13.1], [4.41, 2.94, 13.1], [-0.0, 1.61, 13.2], [-0.0, 4.28, 13.2], [2.94, -0.0, 14.14], [4.55, 2.94, 15.09], [1.34, 2.94, 15.09], [-0.0, 4.41, 15.18], [-0.0, 1.47, 15.18], [1.34, -0.0, 15.28], [4.55, -0.0, 15.28], [2.94, 2.94, 16.22], [-0.0, 1.34, 17.17], [-0.0, 4.55, 17.17], [4.41, -0.0, 17.26], [1.47, -0.0, 17.26], [2.94, 4.55, 17.36], [2.94, 1.34, 17.36], [0.0, 2.94, 18.3], [1.61, -0.0, 19.25], [4.28, -0.0, 19.25], [2.94, 1.47, 19.34], [2.94, 4.41, 19.34], [4.28, 2.94, 19.44], [1.61, 2.94, 19.44], [5.88, 0.01, 20.34], [2.95, 4.28, 21.36], [2.94, 1.6, 21.36], [1.47, 2.96, 21.39], [4.41, 2.92, 21.41], [0.02, 1.62, 21.48], [5.87, 4.28, 21.46], [2.99, 5.88, 22.54], [4.59, 2.93, 23.47], [1.27, 2.99, 23.37], [5.83, 4.48, 23.37], [0.05, 1.44, 23.42], [1.34, 5.83, 23.75], [4.66, 0.06, 23.54], [2.91, 2.96, 24.49], [1.9, 5.77, 25.73], [3.25, 4.54, 25.54], [1.92, 1.76, 25.64], [4.19, 4.36, 45.15], [1.93, 4.42, 45.07], [4.95, 2.01, 45.04], [1.37, 2.14, 45.03], [4.56, 4.84, 43.2], [1.66, 1.77, 43.2], [0.1, 0.36, 43.3], [2.63, 3.45, 43.07], [2.99, 0.5, 43.23], [5.61, 3.08, 43.11], [1.29, 1.81, 41.25], [4.8, 1.91, 41.2], [1.87, 4.73, 41.07], [4.27, 4.73, 41.11], [1.62, 1.83, 39.2], [4.63, 4.75, 39.2], [2.85, 3.39, 39.2], [5.77, 0.31, 39.2], [5.78, 3.28, 39.2], [2.85, 0.23, 39.2], [4.26, 4.72, 37.28], [1.89, 4.8, 37.3], [4.83, 1.86, 37.12], [1.32, 1.79, 37.14], [4.56, 4.77, 35.23], [1.69, 1.8, 35.23], [5.8, 0.45, 35.23], [2.82, 3.26, 35.22], [2.84, 0.34, 35.23], [5.79, 3.17, 35.22], [1.32, 1.78, 33.31], [4.83, 1.85, 33.33], [1.88, 4.8, 33.15], [4.26, 4.73, 33.17], [1.6, 1.86, 31.27], [4.63, 4.78, 31.23], [2.92, 3.34, 31.19], [5.8, 0.28, 31.43], [5.78, 3.27, 31.28], [2.88, 0.24, 31.25], [4.55, 4.91, 29.29], [1.77, 4.99, 29.31], [4.62, 1.84, 29.32], [1.13, 1.49, 29.27], [4.51, 4.61, 27.23], [1.61, 2.06, 27.49], [0.22, 5.56, 26.52], [2.87, 3.22, 27.87], [2.82, 0.3, 27.56], [5.77, 2.93, 27.42]], "relaxed_positions_A": [[4.22, 3.88, 6.71], [1.43, 2.68, 6.69], [5.84, 3.44, 7.06], [2.92, 3.0, 7.75], [5.83, 1.24, 8.85], [0.06, 4.54, 8.8], [4.43, 5.83, 9.0], [1.42, 0.06, 9.05], [2.9, 4.62, 9.06], [2.95, 1.31, 8.97], [0.01, 2.87, 9.98], [1.61, 0.03, 10.99], [4.27, 5.87, 10.96], [2.96, 1.48, 11.01], [2.93, 4.42, 11.03], [4.28, 2.95, 11.1], [1.61, 2.94, 11.11], [5.87, 0.0, 12.09], [2.94, 4.28, 13.01], [2.94, 1.61, 13.01], [1.47, 2.94, 13.1], [4.41, 2.94, 13.1], [0.0, 1.61, 13.2], [0.0, 4.28, 13.2], [2.94, 0.0, 14.14], [4.55, 2.94, 15.09], [1.34, 2.94, 15.09], [0.0, 4.41, 15.18], [0.0, 1.47, 15.18], [1.34, 0.0, 15.28], [4.55, 0.0, 15.28], [2.94, 2.94, 16.22], [0.0, 1.34, 17.17], [0.0, 4.55, 17.17], [4.41, 0.0, 17.26], [1.47, 0.0, 17.26], [2.94, 4.55, 17.36], [2.94, 1.34, 17.36], [0.0, 2.94, 18.3], [1.61, 0.0, 19.25], [4.28, 0.0, 19.25], [2.94, 1.47, 19.34], [2.94, 4.41, 19.34], [4.28, 2.94, 19.44], [1.61, 2.94, 19.44], [5.88, 0.01, 20.36], [2.95, 4.28, 21.34], [2.94, 1.6, 21.35], [1.47, 2.96, 21.4], [4.41, 2.92, 21.42], [0.02, 1.62, 21.48], [5.86, 4.28, 21.45], [2.98, 5.88, 22.55], [4.59, 2.93, 23.46], [1.27, 2.99, 23.36], [5.83, 4.49, 23.39], [0.06, 1.44, 23.44], [1.34, 5.82, 23.71], [4.66, 0.06, 23.51], [2.91, 2.94, 24.51], [1.9, 5.76, 25.74], [3.25, 4.54, 25.5], [1.87, 1.75, 25.61], [4.18, 4.37, 45.13], [1.93, 4.43, 45.06], [4.95, 2.02, 45.02], [1.37, 2.14, 45.02], [4.55, 4.84, 43.19], [1.66, 1.78, 43.19], [0.09, 0.37, 43.29], [2.63, 3.46, 43.05], [2.98, 0.5, 43.21], [5.61, 3.08, 43.09], [1.28, 1.81, 41.23], [4.8, 1.91, 41.18], [1.87, 4.74, 41.06], [4.27, 4.73, 41.1], [1.61, 1.83, 39.18], [4.62, 4.75, 39.18], [2.85, 3.39, 39.18], [5.76, 0.32, 39.18], [5.77, 3.29, 39.19], [2.84, 0.24, 39.18], [4.26, 4.73, 37.27], [1.88, 4.8, 37.29], [4.82, 1.86, 37.1], [1.31, 1.79, 37.13], [4.55, 4.78, 35.21], [1.68, 1.81, 35.21], [5.79, 0.45, 35.21], [2.82, 3.26, 35.21], [2.83, 0.35, 35.21], [5.79, 3.18, 35.21], [1.32, 1.78, 33.29], [4.82, 1.86, 33.31], [1.88, 4.8, 33.13], [4.26, 4.73, 33.15], [1.6, 1.87, 31.26], [4.62, 4.78, 31.22], [2.92, 3.35, 31.15], [5.78, 0.29, 31.4], [5.77, 3.27, 31.24], [2.88, 0.25, 31.22], [4.53, 4.93, 29.26], [1.76, 4.98, 29.32], [4.61, 1.81, 29.35], [1.13, 1.5, 29.26], [4.49, 4.6, 27.22], [1.58, 2.06, 27.47], [0.19, 5.5, 26.43], [2.85, 3.22, 27.84], [2.78, 0.29, 27.52], [5.74, 2.91, 27.4]], "largest_force_eV_per_A": 0.022}, "notes_on_the_results": {"warnings": ["ZnGa₂O₄'s bare levels, and so the dipole, are those of its partly filled plane, and may be far from a real surface's. So may the line-up, where the crystals hardly bond.", "In the slab of Pb₂ZrTiO₆, the elements' potentials have shifted from the bulk's by amounts that differ by 0.31 eV, and their mean places its edges.", "The joined cell has rearranged, moving an atom of O in Pb₂ZrTiO₆ by 1.2 Å, and another search could end elsewhere.", "The crystals have begun to react or mix, and the values include that. These atoms have lost at least half of their shortest bonds to their own crystal, and are bonded to the other: 1 O of Pb₂ZrTiO₆ (from Ti to Ga).", "In the joined cell, through much of the slab of Pb₂ZrTiO₆, some distances between neighbours have changed by about 0.3 Å beyond any strain, so it may no longer have the structure that is named.", "The comparison with measurements had no search of the whole zone, and took every spin–orbit shift from r²SCAN, so it doesn't test how the edges of Pb₂ZrTiO₆ are found here."], "why_null": "Values of valence_offset_eV, conduction_offset_eV, work_of_separation_J_per_m2, shortest_distance_across_A, interface_dipole_eV, alignment, other_endings and bonding that aren't known to be sound are left out."}, "run_times": ["structure search with the learned potential PET-MAD and D3 (113 atoms): 437 s on 16 vCPUs (Intel Xeon).", "r²SCAN+rVV10 potentials and edges of a bulk crystal in our DFT code, 2 runs (10 to 14 atoms): 4 to 7 s each on 16 vCPUs (AMD EPYC).", "HSE06 band edges of a bulk crystal in our DFT code, 2 runs (10 to 14 atoms): 18 to 39 s each on 16 vCPUs (Intel Xeon).", "r²SCAN+rVV10 relaxation of a slab in our DFT code, 7 runs (50 to 113 atoms): 50 to 642 s each on 16 vCPUs (AMD EPYC, Intel Xeon).", "r²SCAN+rVV10 single point of a slab in our DFT code, 7 runs (50 to 113 atoms): 21 to 152 s each on 16 vCPUs (AMD EPYC, Intel Xeon).", "HSE06 band edges of ZnGa₂O₄, at listed points and over the zone, in our DFT code (14 atoms): 19 s on 16 vCPUs (AMD EPYC).", "HSE06 band edges of Pb₂ZrTiO₆, at listed points and over the zone, in our DFT code (10 atoms): 21 s on 16 vCPUs (AMD EPYC).", "HSE06 band edges of Pb₂ZrTiO₆ over the zone, without and with spin–orbit coupling, each started from r²SCAN, in our DFT code (10 atoms): 351 s on 16 vCPUs (Intel Xeon)."]}